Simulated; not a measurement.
{"formula": "La3NiGa3", "space_group": "C2/m", "property": "plasma frequency and Fermi velocity", "method": {"name": "r²SCAN", "program": "The DFT code and BoltzTraP2 26.3.1", "known_error": "In our tests on 28 metals, its plasma frequencies missed the measured ones by 13% in the median and were mostly too high, most of all in the magnets Fe and FeSn, at 1.7 and 2.6 times the measured."}, "notes": ["BoltzTraP2 interpolated the bands from 1256 irreducible k-points. The sums over the Fermi surface are at 300 K, without spin–orbit coupling. The plasma frequency is Drude's, unscreened. All electrons are taken to have one mean free path λ, which isn't calculated. Correlations that make electrons heavier are left out."], "caution": "The crystal's structure or ground state is in some doubt; see the notes after the results.", "structure": {"cell": {"a": 11.412, "b": 4.383, "c": 14.587, "beta": 108.7}, "sites": [["La", "4i", 0.0262, 0, 0.3902], ["La", "4i", 0.1078, 0, 0.9174], ["La", "4i", 0.2393, 0, 0.2362], ["Ni", "4i", 0.2622, 0, 0.6086], ["Ga", "4i", 0.3247, 0, 0.4598], ["Ga", "4i", 0.4005, 0, 0.9255], ["Ga", "4i", 0.4577, 0, 0.7612]], "relaxed_in": "r²SCAN", "starting_structure": "a guess, made by putting other elements into a known structure and scaling its cell"}, "values": {"plasma_frequency_eV": 2.16, "rms_fermi_velocity_1e5_m_per_s": 2.39, "resistivity_times_mean_free_path_1e-16_ohm_m2": 27.5, "lowest_plasma_frequency_eV": 1.93, "highest_plasma_frequency_eV": 2.28, "resistivity_times_mean_free_path_along_best_axis_1e-16_ohm_m2": 24.6, "resistivity_times_mean_free_path_along_worst_axis_1e-16_ohm_m2": 33.2}, "ground_state": {"method": "r²SCAN", "program": "dft", "energy_above_hull_meV_per_atom": 58, "magnetic_order": "none"}, "notes_on_the_results": {"notes": ["The plasma frequency is 2.28 eV at 4° from the normal to the bc plane, 2.25 along b and 1.93 at 4° from c, with a root mean square of 2.16. On their own k-mesh, these sums have 0.77 states per eV and atom at the Fermi level.", "The resistivity times λ is 24.6 × 10⁻¹⁶ Ω m² along b, 26.2 at 4° from the normal to the bc plane and 33.2 at 4° from c, with a harmonic mean of 27.5.", "The remaining notes are on the crystal's structure and ground state.", "The crystal's relaxation moved far from the starting structure."]}, "run_times": {"this_property": ["r²SCAN single point with band energies, 7 runs (14 atoms, 144 k-points): from 13 s (bands at 82 k-points) to 2.4 min (bands at 1,256 k-points) on 16 vCPUs, summing to 7.1 min.", "BoltzTraP2, band interpolation and Boltzmann transport, 4 runs (14 atoms, 12 bands): from 3 s (82 irreducible k-points) to 9 s (1,256 irreducible k-points) on 4 vCPUs (AMD EPYC), summing to 19 s.", "Together these used 1.9 vCPU-hours."]}}